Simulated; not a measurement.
{"material": "I-42m Zr₃GeO₈(001) on R-3m BaGeF₆(10-10)", "family": "junctions of semiconductors and insulators", "design": {"substrate": "BaGeF6", "film": "Zr3GeO8", "fit": 1}, "method": "One abrupt interface between two stoichiometric slabs in vacuum, at 0 K, with the film strained to the substrate. Indices are on the axes of each space group's standard setting. Each crystal was relaxed beforehand in r²SCAN+rVV10 in VASP. The learned potential PET-MAD ranked its faces and endings, and with D3 chose the arrangement, and but for magnetic metals and some other magnets set the film's thinning and inner displacements and each slab's far face, which DFT holds as they are. r²SCAN+rVV10 in our DFT code (PAW, 480 eV, dipole correction) relaxed up to 6 Å on each side of the interface, and the same atoms of each slab alone, for up to three pairs of endings. The values are those of the pair with the highest work of separation less the cost of its two cuts, which is the potential's less what the bare slabs gain in DFT. Band edges are those of the unstrained bulk crystals in HSE06, plus any spin–orbit shift from r²SCAN in VASP, lined up by the atoms' potentials in each slab's middle, and followed to the interface along any field there.", "check_against_measurements": {"summary": "The valence offsets were compared with published measurements on 103 pairs, whatever face was measured, and the conduction offsets on 40, many of them derived from measured gaps. They were 0.91 and 0.93 eV off (root mean square). Half of the valence offsets were within 0.38 eV, but 19 missed by over 1 eV, and the worst by 3.9 eV. Sorted afterwards, those with a face that is said to be made neutral by a partly filled plane, or with a warning of a field, did no better than predicting no change, and those with a gap of over 6 eV were about 1.2 eV off. The work and the dipole are unchecked. About a fifth of the library was added after this comparison: most of its magnets, ordered alloys and semimetals, every crystal of over 24 atoms, and those with Pr, Nd or a noble gas.", "properties": {"valence offset": {"bar": "missed, with a mean error in a change of 0.92 eV, against a bar of 0.35 and 1.76 for predicting no change", "least_change_taken_as_resolved": "0.95 eV"}, "conduction offset": {"bar": "missed, with a mean error in a change of 0.70 eV, against a bar of 0.35 and 1.42 for predicting no change", "least_change_taken_as_resolved": "0.95 eV"}}}, "known_limit": "Our DFT code often warns that a k-mesh, which is shifted off Γ, lacks the crystal's symmetry. For 107 bulk crystals with that warning, the HSE06 gaps were within 0.1 eV of VASP's. Its effect on the slabs is untested.", "warnings": ["Nothing tests how far the two crystals would react in time, or whether this interface could be grown. Other faces, endings or oxygen contents can give very different values."], "caution": "Some of these results are doubtful; see the notes after them.", "substrate": {"formula": "BaGeF6", "space_group": "R-3m", "lattice_lengths_A": [7.271, 7.271, 7.058], "face": "(10-10)", "cells_in_the_ending": 1, "outer_planes_before_relaxing": "F, F₂ at 0.7 Å, BaGe at 1.4 Å, F₃ at 2.1 Å (the cut goes through a plane of F₃, and leaves it partly filled, with F)", "on_the_relaxed_bare_face": "each element's outermost atom lies at a depth of 0.0 Å for F, 1.3 Å for Ge and 1.5 Å for Ba", "hse06_gap_eV": 8.56, "r2scan_rvv10_gap_without_spin_orbit_coupling_eV": 7.0, "spin_orbit_coupling_included": true, "bare_ionisation_energy_eV": 10.78, "bare_electron_affinity_eV": 2.23}, "film": {"formula": "Zr3GeO8", "space_group": "I-42m", "lattice_lengths_A": [5.009, 5.009, 10.454], "face": "(001)", "cells_in_the_ending": 1, "outer_planes_before_relaxing": "O₂, ZrGe at 0.9 Å, O₂ at 1.9 Å, O₂ at 2.6 Å", "on_the_relaxed_bare_face": "each element's outermost atom lies at a depth of 0.0 Å for O, 0.7 Å for Ge and 0.9 Å for Zr", "note": "The lattice lengths are the unstrained crystal's, and the bare levels the strained film's.", "hse06_gap_eV": 5.72, "r2scan_rvv10_gap_without_spin_orbit_coupling_eV": 4.58, "spin_orbit_coupling_included": true, "bare_ionisation_energy_eV": 8.74, "bare_electron_affinity_eV": 3.02}, "fit": "2 cells of Zr₃GeO₈(001) on 1 of BaGeF₆(10-10), with [110] along [0001], in 51.3 Å² and 168 atoms; the film is strained by +2.6% and −0.4% in the plane and −0.5% along its normal", "values": {"valence_offset_eV": 2.53, "conduction_offset_eV": -0.31, "work_of_separation_J_per_m2": 0.53, "shortest_distance_across_A": 2.39, "interface_dipole_eV": 0.48, "alignment": "straddling (type I), with the lower conduction edge in Zr₃GeO₈ and the higher valence edge in Zr₃GeO₈"}, "standard_errors": {"valence_offset_eV": 0.06, "conduction_offset_eV": 0.06, "interface_dipole_eV": 0.06}, "definitions": {"valence_offset_eV": "The film's valence edge less the substrate's.", "conduction_offset_eV": "The film's conduction edge less the substrate's.", "work_of_separation_J_per_m2": "The energy to part the interface into two relaxed slabs, with the film still strained.", "shortest_distance_across_A": "The shortest distance between an atom of the substrate and one of the film.", "interface_dipole_eV": "How far joining raises the film's levels against the substrate's, from where a common vacuum level puts them.", "standard_errors": "Rough allowances for tied endings, a field in a slab, charge in r²SCAN's bands or a semimetal's gap on the k-mesh. They aren't statistical, and leave out the method's own error."}, "search": ["the learned potential PET-MAD, with D3's dispersion, relaxed 32 placings of 2 pairs of endings, and has a work of separation of 0.53 J/m² for this one", "BaGeF₆ ends, before relaxing and in one cell of its face, in F, F₂ at 0.7 Å, BaGe at 1.4 Å, F₃ at 2.1 Å (the cut goes through a plane of F₃, and leaves it partly filled, with F)", "Zr₃GeO₈ ends, before relaxing and in one cell of its face, in O₂, ZrGe at 0.9 Å, O₂ at 1.9 Å, O₂ at 2.6 Å"], "other_endings": ["in the same DFT with Zr₃GeO₈ ending in O₂, Zr₂ at 1.0 Å, O₂ at 1.9 Å, O₂ at 2.6 Å, which ranks 0.40 J/m² behind: valence offset +2.64 eV, conduction offset −0.20 eV, dipole +0.59 eV and work of separation 0.38 J/m², with a bare ionisation energy of 8.73 eV for Zr₃GeO₈ and Zr–F nearest across (its joined cell's furthest atom, of O, moved 0.59 Å; less sure, for a field in a slab)"], "bonding": "shortest distance across 2.39 Å (Zr–F, the film's atom first); contacts within 1.17 times their covalent radii and 0.7 Å of both atoms' shortest: Zr–F 3.9 per nm² at 2.39–2.42 Å, O–Ba 3.9 per nm² at 2.82–2.94 Å", "structure": {"cell_A": [[7.058, 0.0, 0.0], [0.0, 7.271, 0.0], [0.0, 0.0, 53.76]], "symbols": "F F F Ba Ge F F F F F F Ba Ge F F F F F F Ba Ge F F F F F F Ba Ge F F F F F F Ba Ge F F F F F F Ba Ge F F F F F F Ba Ge F F F F F F Ba Ge F F F F F F Ba Ge F F F O O Zr Zr O O O O Zr Ge O O O O Zr Zr O O O O Zr Ge O O O O Zr Zr O O O O Zr Ge O O O O Zr Zr O O O O Zr Ge O O O O Zr Zr O O O O Zr Ge O O O O Zr Zr O O O O Zr Ge O O O O Zr Zr O O O O Zr Ge O O O O Zr Zr O O O O Zr Ge O O", "substrate_atoms": 72, "positions_from_the_learned_potential_A": [[4.66, 7.27, 6.55], [6.94, 1.23, 7.23], [6.95, 6.05, 7.22], [2.26, 0.0, 8.09], [5.84, 0.0, 7.9], [0.05, 3.64, 8.7], [4.77, 5.99, 8.66], [4.76, 1.27, 8.67], [2.27, 4.87, 9.26], [2.27, 2.41, 9.25], [6.87, 0.0, 9.42], [4.77, 3.64, 10.09], [1.19, 3.64, 10.04], [2.44, 0.0, 10.78], [0.18, 2.38, 10.84], [0.18, 4.9, 10.85], [4.59, 1.24, 11.49], [4.6, 6.03, 11.49], [2.34, 3.64, 11.44], [7.04, 0.0, 12.18], [3.52, 7.27, 12.23], [4.8, 3.64, 12.87], [2.45, 6.02, 12.94], [2.45, 1.25, 12.94], [6.96, 4.89, 13.59], [6.96, 2.38, 13.59], [4.61, 0.0, 13.67], [2.35, 3.64, 14.32], [5.88, 3.64, 14.32], [0.1, 0.0, 14.97], [4.8, 2.38, 15.04], [4.8, 4.89, 15.04], [2.26, 1.25, 15.69], [2.26, 6.02, 15.69], [6.96, 3.64, 15.76], [4.71, 0.0, 16.42], [1.18, 0.0, 16.42], [2.45, 3.64, 17.07], [0.1, 6.02, 17.14], [0.1, 1.25, 17.14], [4.61, 4.89, 17.79], [4.61, 2.38, 17.79], [2.26, 0.0, 17.86], [0.0, 3.64, 18.51], [3.53, 3.64, 18.51], [4.8, 0.0, 19.17], [2.45, 2.38, 19.24], [2.45, 4.89, 19.24], [6.96, 1.25, 19.89], [6.96, 6.02, 19.89], [4.61, 3.64, 19.96], [2.35, 0.01, 20.62], [5.89, 7.26, 20.6], [0.02, 3.79, 21.41], [4.79, 6.0, 21.28], [4.83, 1.22, 21.39], [2.18, 4.98, 22.22], [2.17, 2.5, 21.84], [6.98, 7.21, 22.04], [4.63, 3.64, 22.71], [1.14, 3.62, 22.82], [2.62, 0.43, 23.47], [0.03, 2.32, 23.42], [0.08, 4.77, 23.73], [4.64, 1.43, 24.53], [4.79, 6.24, 23.88], [2.27, 3.35, 24.16], [0.17, 7.27, 24.78], [3.67, 7.24, 24.86], [2.61, 5.85, 25.06], [2.42, 0.78, 26.0], [4.97, 6.97, 26.21], [2.13, 0.01, 47.2], [2.13, 3.4, 47.21], [3.89, 7.16, 46.24], [0.36, 7.16, 46.24], [0.72, 5.34, 45.39], [3.54, 5.34, 45.39], [2.13, 0.15, 44.55], [2.13, 3.26, 44.55], [2.13, 5.34, 43.67], [2.13, 1.71, 43.68], [4.15, 5.34, 42.74], [0.11, 5.35, 42.75], [2.13, 3.93, 42.01], [2.13, 6.75, 42.01], [0.37, 7.16, 41.05], [3.9, 7.16, 41.04], [4.28, 5.34, 40.12], [7.04, 5.34, 40.12], [2.14, 3.8, 39.4], [2.12, 6.88, 39.4], [2.13, 1.71, 38.45], [2.13, 5.34, 38.49], [0.64, 5.33, 37.53], [3.62, 5.36, 37.53], [2.13, 0.3, 36.81], [2.13, 3.12, 36.81], [3.9, 7.16, 35.85], [0.37, 7.16, 35.85], [0.75, 5.34, 34.92], [3.51, 5.34, 34.92], [2.14, 0.16, 34.2], [2.12, 3.25, 34.2], [2.13, 5.34, 33.25], [2.13, 1.71, 33.29], [4.14, 5.25, 32.4], [0.09, 5.33, 32.34], [2.1, 3.98, 31.56], [2.14, 6.79, 31.56], [0.38, 0.07, 30.66], [3.86, 0.13, 30.63], [4.22, 5.53, 29.85], [6.96, 5.57, 29.74], [1.81, 3.91, 28.8], [2.04, 7.1, 28.82], [2.09, 1.87, 28.07], [1.91, 5.5, 27.94], [0.33, 5.64, 27.11], [3.57, 5.3, 27.37], [5.66, 3.65, 47.2], [5.66, 7.04, 47.21], [0.36, 3.53, 46.24], [3.89, 3.52, 46.24], [4.25, 1.71, 45.39], [0.01, 1.71, 45.39], [5.66, 3.79, 44.55], [5.66, 6.9, 44.55], [5.66, 1.71, 43.67], [5.66, 5.34, 43.68], [0.62, 1.7, 42.74], [3.64, 1.71, 42.75], [5.66, 0.3, 42.01], [5.66, 3.12, 42.01], [3.9, 3.53, 41.05], [0.37, 3.53, 41.04], [0.75, 1.71, 40.12], [3.51, 1.7, 40.12], [5.67, 0.16, 39.4], [5.64, 3.25, 39.4], [5.66, 5.34, 38.45], [5.66, 1.71, 38.49], [4.17, 1.69, 37.53], [0.09, 1.72, 37.53], [5.66, 3.93, 36.81], [5.66, 6.75, 36.81], [0.37, 3.53, 35.85], [3.9, 3.53, 35.85], [4.28, 1.71, 34.92], [7.04, 1.7, 34.92], [5.67, 3.8, 34.2], [5.64, 6.88, 34.2], [5.66, 1.71, 33.25], [5.66, 5.34, 33.29], [0.63, 1.64, 32.37], [3.63, 1.71, 32.36], [5.63, 0.32, 31.6], [5.67, 3.13, 31.56], [3.93, 3.7, 30.69], [0.33, 3.74, 30.56], [0.66, 1.85, 29.74], [3.37, 1.92, 29.8], [5.47, 0.36, 28.88], [5.65, 3.52, 28.9], [5.45, 5.61, 28.13], [5.6, 1.95, 27.98], [4.0, 2.12, 27.29], [0.09, 1.83, 27.12]], "relaxed_positions_A": [[4.66, 7.27, 6.55], [6.94, 1.23, 7.23], [6.95, 6.05, 7.22], [2.26, 0.0, 8.09], [5.84, 0.0, 7.9], [0.05, 3.64, 8.7], [4.77, 5.99, 8.66], [4.76, 1.27, 8.67], [2.27, 4.87, 9.26], [2.27, 2.41, 9.25], [6.87, 0.0, 9.42], [4.77, 3.64, 10.09], [1.19, 3.64, 10.04], [2.44, 0.0, 10.78], [0.18, 2.38, 10.84], [0.18, 4.9, 10.85], [4.59, 1.24, 11.49], [4.6, 6.03, 11.49], [2.34, 3.64, 11.44], [7.04, 0.0, 12.18], [3.52, 7.27, 12.23], [4.8, 3.64, 12.87], [2.45, 6.02, 12.94], [2.45, 1.25, 12.94], [6.96, 4.89, 13.59], [6.96, 2.38, 13.59], [4.61, 0.0, 13.67], [2.35, 3.64, 14.32], [5.88, 3.64, 14.32], [0.1, 0.0, 14.97], [4.8, 2.38, 15.04], [4.8, 4.89, 15.04], [2.26, 1.25, 15.69], [2.26, 6.02, 15.69], [6.96, 3.64, 15.76], [4.71, 0.0, 16.42], [1.18, 0.0, 16.42], [2.45, 3.64, 17.07], [0.1, 6.02, 17.14], [0.1, 1.25, 17.14], [4.61, 4.89, 17.79], [4.61, 2.38, 17.79], [2.26, 0.0, 17.86], [0.0, 3.64, 18.51], [3.53, 3.64, 18.51], [4.8, 0.0, 19.17], [2.45, 2.38, 19.24], [2.45, 4.89, 19.24], [6.96, 1.25, 19.89], [6.96, 6.02, 19.89], [4.61, 3.64, 19.96], [2.36, 0.01, 20.64], [5.89, 7.26, 20.61], [0.01, 3.78, 21.38], [4.79, 6.0, 21.28], [4.83, 1.23, 21.39], [2.17, 4.98, 22.19], [2.16, 2.49, 21.83], [6.98, 7.21, 22.04], [4.62, 3.64, 22.74], [1.13, 3.62, 22.79], [2.63, 0.41, 23.42], [0.02, 2.31, 23.39], [0.07, 4.77, 23.69], [4.64, 1.43, 24.48], [4.8, 6.22, 23.86], [2.25, 3.35, 24.14], [0.18, 7.27, 24.77], [3.68, 7.23, 24.83], [2.62, 5.84, 25.02], [2.44, 0.78, 25.95], [4.97, 6.98, 26.17], [2.12, 0.03, 47.18], [2.12, 3.42, 47.18], [3.88, 7.18, 46.22], [0.35, 7.18, 46.22], [0.71, 5.36, 45.37], [3.53, 5.36, 45.37], [2.13, 0.17, 44.53], [2.12, 3.28, 44.53], [2.13, 5.36, 43.65], [2.13, 1.72, 43.66], [4.14, 5.35, 42.72], [0.11, 5.36, 42.72], [2.12, 3.95, 41.99], [2.13, 6.77, 41.99], [0.36, 7.18, 41.02], [3.89, 7.18, 41.02], [4.27, 5.36, 40.1], [7.03, 5.36, 40.1], [2.13, 3.82, 39.38], [2.11, 6.9, 39.38], [2.13, 1.72, 38.43], [2.12, 5.36, 38.47], [0.63, 5.34, 37.51], [3.62, 5.38, 37.51], [2.12, 0.32, 36.79], [2.13, 3.13, 36.79], [3.89, 7.18, 35.82], [0.36, 7.18, 35.82], [0.74, 5.36, 34.9], [3.5, 5.36, 34.9], [2.13, 0.18, 34.18], [2.11, 3.26, 34.18], [2.13, 5.36, 33.23], [2.12, 1.72, 33.27], [4.14, 5.28, 32.36], [0.09, 5.35, 32.31], [2.1, 3.98, 31.53], [2.13, 6.8, 31.53], [0.37, 0.08, 30.64], [3.85, 0.13, 30.61], [4.24, 5.53, 29.82], [6.96, 5.58, 29.72], [1.83, 3.92, 28.78], [2.06, 7.1, 28.8], [2.1, 1.88, 28.05], [1.93, 5.5, 27.92], [0.35, 5.65, 27.08], [3.58, 5.32, 27.33], [5.65, 3.66, 47.18], [5.65, 7.06, 47.18], [0.36, 3.54, 46.22], [3.88, 3.54, 46.22], [4.24, 1.72, 45.37], [0.0, 1.72, 45.37], [5.66, 3.8, 44.53], [5.65, 6.91, 44.53], [5.66, 1.72, 43.65], [5.65, 5.36, 43.66], [0.62, 1.72, 42.72], [3.64, 1.73, 42.72], [5.65, 0.32, 41.99], [5.66, 3.13, 41.99], [3.89, 3.54, 41.02], [0.36, 3.54, 41.02], [0.74, 1.72, 40.1], [3.5, 1.72, 40.1], [5.66, 0.18, 39.38], [5.64, 3.26, 39.38], [5.66, 5.36, 38.43], [5.65, 1.72, 38.47], [4.16, 1.71, 37.51], [0.09, 1.74, 37.51], [5.65, 3.95, 36.79], [5.66, 6.77, 36.79], [0.36, 3.54, 35.82], [3.89, 3.54, 35.82], [4.27, 1.72, 34.9], [7.03, 1.72, 34.9], [5.66, 3.82, 34.18], [5.64, 6.9, 34.18], [5.66, 1.72, 33.23], [5.65, 5.36, 33.27], [0.62, 1.66, 32.34], [3.62, 1.73, 32.33], [5.63, 0.33, 31.57], [5.66, 3.15, 31.54], [3.92, 3.7, 30.67], [0.32, 3.74, 30.54], [0.67, 1.86, 29.71], [3.37, 1.92, 29.77], [5.48, 0.37, 28.86], [5.67, 3.51, 28.87], [5.46, 5.61, 28.11], [5.61, 1.95, 27.95], [4.0, 2.12, 27.27], [0.1, 1.81, 27.08]], "largest_force_eV_per_A": 0.039}, "notes_on_the_results": {"warnings": ["BaGeF₆'s bare levels, and so the dipole, are those of its partly filled plane, and may be far from a real surface's. So may the line-up, where the crystals hardly bond.", "The slab of Zr₃GeO₈ carries a field, by which its levels are put 0.43 eV lower at the interface than in its middle. The values are less sure for that."]}, "run_times": ["structure search with the learned potential PET-MAD and D3 (168 atoms): 451 s on 16 vCPUs (Intel Xeon).", "r²SCAN+rVV10 potentials and edges of a bulk crystal in our DFT code, 2 runs (8 to 12 atoms): 5 to 9 s each on 16 vCPUs (AMD EPYC, Intel Xeon).", "HSE06 band edges of a bulk crystal in our DFT code, 2 runs (8 to 12 atoms): 10 to 13 s each on 16 vCPUs (AMD EPYC, Intel Xeon).", "r²SCAN+rVV10 relaxation of a slab in our DFT code, 5 runs (72 to 168 atoms): 71 to 561 s each on 16 vCPUs (Intel Xeon).", "r²SCAN+rVV10 single point of a slab in our DFT code, 5 runs (72 to 168 atoms): 85 to 443 s each on 16 vCPUs (Intel Xeon)."]}